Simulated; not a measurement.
{"material": "Pmmn Cu₃Sn(001) on Pnnm CaBr₂(100)", "family": "metals on semiconductors and insulators", "design": {"substrate": "CaBr2", "film": "Cu3Sn", "fit": 1}, "method": "One abrupt interface between two stoichiometric slabs in vacuum, at 0 K, with the film strained to the substrate. Indices are on the axes of each space group's standard setting. Each crystal was relaxed beforehand in r²SCAN+rVV10 in VASP. The learned potential PET-MAD ranked its faces and endings, and with D3 chose the arrangement, and but for magnetic metals and some other magnets set the film's thinning and inner displacements and each slab's far face, which DFT holds as they are. r²SCAN+rVV10 in our DFT code (PAW, 480 eV, dipole correction) relaxed up to 6 Å on each side of the interface, and the same atoms of each slab alone, for up to three pairs of endings. The values are those of the pair with the highest work of separation less the cost of its two cuts, which is the potential's less what the bare slabs gain in DFT. Band edges are those of the unstrained bulk crystals in HSE06, plus any spin–orbit shift from r²SCAN in VASP, lined up by the atoms' potentials in each slab's middle, and followed to the interface along any field there.", "check_against_measurements": {"summary": "The barriers were compared with published measurements on 249 pairs, whatever face was measured and with a pair's two barriers related by its measured gap, and were 0.45 eV off for electrons and 0.53 for holes (root mean square), with the largest misses on wide gaps. Their differences between two substrates under one metal beat predicting none, though for electrons only narrowly without the gaps of over 5 eV, but those between two metals on one substrate didn't: they were 0.44 eV off against 0.38, though 70% of those measured at 0.2 eV or more had the right sign. The works were compared with those of 62 pairs, mostly from liquid drops on ceramics or glass and then raised by 28% (the median by which the solid metals' calculated surface energies exceed their liquids' measured surface tensions), and were 0.76 J/m² too high on average, most of all on nitrides, SiC and diamond, and their differences were worse than predicting none (1.04 against 0.54 J/m²). The dipole is unchecked. Where two metals' barriers were calculated to differ by 0.65 eV or more, the measured difference was typically a third of that, so a ranking of metals is the calculation's, and may not hold in real contacts. The 25 electron barriers that were calculated at 0.6 eV or less, with 1.5 eV or more for holes, were 0.5 eV too low on average. About a fifth of the library was added after this comparison: most of its magnets, ordered alloys and semimetals, every crystal of over 24 atoms, and those with Pr, Nd or a noble gas. Eleven electron barriers with those metals, seven of them Cr's, were then 0.77 eV off, or 0.43 without Cr on BN, which was 2.2 eV too low. Three more were stopped unfinished.", "properties": {"electron barrier": {"bar": "missed, with an error in a change of substrate of 0.63 eV, against a bar of 0.40 and 1.31 for predicting no change", "least_change_taken_as_resolved": "0.65 eV"}, "hole barrier": {"bar": "missed, with an error in a change of substrate of 0.80 eV, against a bar of 0.40 and 1.71 for predicting no change", "least_change_taken_as_resolved": "0.8 eV"}}, "failed": {"a barrier's change between two metals on one substrate": "an error of 0.44 eV, against a bar of 0.40 and 0.38 for predicting no change", "work of separation": "an error in a change of 1.04 J/m², against a bar of 0.45 and 0.54 for predicting no change"}}, "known_limit": "Against measurements of liquid metals on crystals with a gap, this method's works of separation did worse than predicting no change. They are those of ideal, clean faces, and can be many times the measured ones, above all on diamond, SiC and nitrides.", "warnings": ["Nothing tests how far the two crystals would react in time, or whether this interface could be grown. Other faces, endings or oxygen contents can give very different values."], "substrate": {"formula": "CaBr2", "space_group": "Pnnm", "lattice_lengths_A": [6.596, 6.896, 4.333], "face": "(100)", "cells_in_the_ending": 1, "outer_planes_before_relaxing": "Br, Ca at 1.5 Å, Br at 3.0 Å", "on_the_relaxed_bare_face": "each element's outermost atom lies at a depth of 0.0 Å for Br and 1.7 Å for Ca", "hse06_gap_eV": 5.89, "r2scan_rvv10_gap_without_spin_orbit_coupling_eV": 5.06, "spin_orbit_coupling_included": true, "bare_ionisation_energy_eV": 8.55, "bare_electron_affinity_eV": 2.66}, "film": {"formula": "Cu3Sn", "space_group": "Pmmn", "lattice_lengths_A": [4.282, 5.459, 4.757], "face": "(001)", "cells_in_the_ending": 1, "outer_planes_before_relaxing": "CuSn, Cu₂ at 0.9 Å, Cu₂ at 2.4 Å", "on_the_relaxed_bare_face": "each element's outermost atom lies at a depth of 0.0 Å for Sn and 0.4 Å for Cu", "note": "The lattice lengths are the unstrained crystal's, and the bare levels the strained film's.", "bare_work_function_eV": 4.59}, "fit": "5 cells of Cu₃Sn(001) on 4 of CaBr₂(100), with [110] along [010], in 119.5 Å² and 192 atoms; the film is strained by +3.8% and −1.5% in the plane and −1.2% along its normal", "values": {"electron_barrier_eV": 2.93, "hole_barrier_eV": 2.96, "work_of_separation_J_per_m2": 0.21, "shortest_distance_across_A": 2.61, "interface_dipole_eV": -1.0}, "standard_errors": {}, "definitions": {"electron_barrier_eV": "The substrate's conduction edge less the Fermi level.", "hole_barrier_eV": "The Fermi level less the substrate's valence edge.", "work_of_separation_J_per_m2": "The energy to part the interface into two relaxed slabs, with the film still strained.", "shortest_distance_across_A": "The shortest distance between an atom of the substrate and one of the film.", "interface_dipole_eV": "How far joining raises the film's levels against the substrate's, from where a common vacuum level puts them."}, "search": ["the learned potential PET-MAD, with D3's dispersion, relaxed 32 placings, and has a work of separation of 0.25 J/m² for this one", "CaBr₂ ends, before relaxing and in one cell of its face, in Br, Ca at 1.5 Å, Br at 3.0 Å", "Cu₃Sn ends, before relaxing and in one cell of its face, in CuSn, Cu₂ at 0.9 Å, Cu₂ at 2.4 Å"], "other_endings": [], "bonding": "shortest distance across 2.61 Å (Cu–Br, the film's atom first); contacts within 1.17 times their covalent radii and 0.7 Å of both atoms' shortest: Cu–Br 1.7 per nm² at 2.61–2.62 Å, Sn–Br 0.8 per nm² at 2.79 Å, Sn–Ca 1.7 per nm² at 3.31–3.42 Å, Cu–Ca 0.8 per nm² at 3.55 Å", "structure": {"cell_A": [[0.0, 6.896, 0.0], [-17.332, 0.0, 0.0], [0.0, 0.0, 48.0]], "symbols": "Br Ca Br Br Ca Br Br Ca Br Br Ca Br Br Ca Br Br Ca Br Br Ca Br Br Ca Br Br Ca Br Br Ca Br Br Ca Br Br Ca Br Br Ca Br Br Ca Br Br Ca Br Br Ca Br Br Ca Br Br Ca Br Br Ca Br Br Ca Br Br Ca Br Br Ca Br Br Ca Br Br Ca Br Sn Cu Cu Cu Cu Cu Cu Sn Sn Cu Cu Cu Cu Cu Cu Sn Sn Cu Cu Cu Cu Cu Cu Sn Sn Cu Cu Cu Cu Cu Cu Sn Sn Cu Cu Cu Cu Cu Cu Sn Sn Cu Cu Cu Cu Cu Cu Sn Sn Cu Cu Cu Cu Cu Cu Sn Sn Cu Cu Cu Cu Cu Cu Sn Sn Cu Cu Cu Cu Cu Cu Sn Sn Cu Cu Cu Cu Cu Cu Sn Sn Cu Cu Cu Cu Cu Cu Sn Sn Cu Cu Cu Cu Cu Cu Sn Sn Cu Cu Cu Cu Cu Cu Sn Sn Cu Cu Cu Cu Cu Cu Sn Sn Cu Cu Cu Cu Cu Cu Sn", "substrate_atoms": 72, "positions_from_the_learned_potential_A": [[-13.0, 2.9, 7.02], [-10.83, 3.38, 8.73], [-13.0, 4.47, 10.38], [-10.83, 0.95, 10.3], [-13.0, 6.87, 11.97], [-10.83, 5.7, 13.46], [-13.0, 2.25, 13.79], [-10.83, 3.45, 15.27], [-13.0, 4.65, 16.76], [-10.83, 1.2, 17.08], [-13.0, 0.0, 18.57], [-10.83, 5.7, 20.06], [-13.0, 2.25, 20.38], [-10.82, 3.5, 21.92], [-13.08, 4.97, 23.01], [-10.81, 1.51, 24.17], [-13.05, 6.82, 25.21], [-10.87, 4.98, 25.7], [-8.67, 2.9, 7.02], [-6.5, 3.38, 8.73], [-8.67, 4.47, 10.38], [-6.5, 0.95, 10.3], [-8.67, 6.87, 11.97], [-6.5, 5.7, 13.46], [-8.67, 2.25, 13.79], [-6.5, 3.45, 15.27], [-8.67, 4.65, 16.76], [-6.5, 1.2, 17.08], [-8.67, 0.0, 18.57], [-6.5, 5.7, 20.06], [-8.67, 2.25, 20.38], [-6.52, 3.42, 21.85], [-8.59, 5.01, 23.05], [-6.51, 1.57, 24.24], [-8.63, 6.79, 25.37], [-6.4, 5.12, 26.15], [-4.33, 2.9, 7.02], [-2.17, 3.38, 8.73], [-4.33, 4.47, 10.38], [-2.17, 0.95, 10.3], [-4.33, 6.87, 11.97], [-2.17, 5.7, 13.46], [-4.33, 2.25, 13.79], [-2.17, 3.45, 15.27], [-4.33, 4.65, 16.76], [-2.17, 1.2, 17.08], [-4.33, 0.0, 18.57], [-2.17, 5.7, 20.06], [-4.33, 2.25, 20.38], [-2.14, 3.49, 21.9], [-4.39, 4.96, 22.93], [-2.12, 1.54, 24.14], [-4.29, 6.76, 25.08], [-2.19, 4.99, 25.8], [-0.0, 2.9, 7.02], [-15.17, 3.38, 8.73], [-0.0, 4.47, 10.38], [-15.17, 0.95, 10.3], [-0.0, 6.87, 11.97], [-15.17, 5.7, 13.46], [0.0, 2.25, 13.79], [-15.17, 3.45, 15.27], [0.0, 4.65, 16.76], [-15.17, 1.2, 17.08], [0.0, 0.0, 18.57], [-15.17, 5.7, 20.06], [0.0, 2.25, 20.38], [-15.18, 3.43, 21.85], [-17.26, 5.0, 23.02], [-15.23, 1.53, 24.18], [-0.04, 6.74, 25.32], [-15.18, 5.11, 26.2], [-3.86, 3.21, 40.98], [-2.12, 5.28, 40.61], [-16.87, 4.93, 40.1], [-1.25, 2.87, 40.1], [-1.25, 6.35, 38.56], [-3.01, 4.22, 38.56], [-2.13, 1.84, 37.94], [-0.4, 3.9, 37.75], [-3.86, 3.22, 36.24], [-2.13, 5.28, 36.09], [-16.85, 4.94, 35.4], [-1.27, 2.87, 35.39], [-1.27, 6.32, 33.9], [-2.99, 4.25, 33.9], [-2.13, 1.83, 33.19], [-0.39, 3.92, 33.1], [-3.89, 3.23, 31.57], [-2.11, 5.3, 31.34], [-16.82, 4.94, 30.73], [-1.28, 2.9, 30.83], [-1.16, 6.33, 29.19], [-3.04, 4.21, 29.24], [-2.06, 1.8, 28.74], [-0.41, 3.85, 28.45], [-7.33, 5.97, 40.98], [-5.59, 1.14, 40.61], [-3.0, 0.79, 40.1], [-4.72, 5.63, 40.1], [-4.72, 2.21, 38.56], [-6.48, 0.08, 38.56], [-5.6, 4.59, 37.94], [-3.86, 6.66, 37.75], [-7.33, 5.98, 36.24], [-5.6, 1.15, 36.09], [-2.99, 0.8, 35.4], [-4.73, 5.63, 35.39], [-4.74, 2.18, 33.9], [-6.45, 0.11, 33.9], [-5.59, 4.6, 33.2], [-3.86, 6.65, 33.08], [-7.31, 5.96, 31.55], [-5.59, 1.15, 31.4], [-3.01, 0.78, 30.78], [-4.73, 5.64, 30.67], [-4.75, 2.21, 29.22], [-6.46, 0.11, 29.25], [-5.64, 4.6, 28.57], [-3.8, 6.72, 28.38], [-14.26, 4.59, 40.98], [-12.52, 6.66, 40.61], [-9.93, 6.3, 40.1], [-11.65, 4.25, 40.1], [-11.65, 0.83, 38.56], [-13.41, 5.6, 38.56], [-12.53, 3.21, 37.94], [-10.8, 5.28, 37.75], [-14.26, 4.6, 36.24], [-12.53, 6.66, 36.09], [-9.92, 6.32, 35.4], [-11.67, 4.25, 35.39], [-11.67, 0.8, 33.9], [-13.39, 5.63, 33.9], [-12.55, 3.2, 33.21], [-10.8, 5.29, 33.15], [-14.26, 4.6, 31.55], [-12.52, 6.68, 31.45], [-9.9, 6.31, 30.89], [-11.65, 4.29, 30.87], [-11.63, 0.81, 29.22], [-13.33, 5.67, 29.26], [-12.48, 3.22, 28.81], [-10.75, 5.28, 28.49], [-10.79, 1.83, 40.98], [-9.06, 3.9, 40.61], [-6.47, 3.55, 40.1], [-8.18, 1.5, 40.1], [-8.18, 4.97, 38.56], [-9.94, 2.84, 38.56], [-9.06, 0.46, 37.94], [-7.33, 2.52, 37.75], [-10.8, 1.84, 36.24], [-9.06, 3.9, 36.09], [-6.45, 3.56, 35.4], [-8.2, 1.49, 35.39], [-8.2, 4.94, 33.9], [-9.92, 2.87, 33.9], [-9.04, 0.47, 33.22], [-7.31, 2.54, 33.1], [-10.8, 1.84, 31.56], [-9.06, 3.9, 31.46], [-6.5, 3.52, 30.67], [-8.18, 1.53, 30.8], [-8.21, 4.88, 29.25], [-9.9, 2.84, 29.25], [-9.06, 0.43, 28.76], [-7.36, 2.42, 28.29], [-0.39, 0.45, 40.98], [-15.99, 2.52, 40.61], [-13.4, 2.17, 40.1], [-15.12, 0.12, 40.1], [-15.12, 3.59, 38.56], [-16.88, 1.46, 38.56], [-16.0, 5.97, 37.94], [-14.26, 1.14, 37.75], [-0.4, 0.46, 36.24], [-15.99, 2.53, 36.09], [-13.39, 2.18, 35.4], [-15.13, 0.11, 35.39], [-15.14, 3.56, 33.9], [-16.85, 1.49, 33.9], [-15.99, 5.97, 33.19], [-14.29, 1.14, 33.08], [-0.37, 0.46, 31.54], [-16.03, 2.52, 31.37], [-13.43, 2.1, 30.76], [-15.09, 0.14, 30.62], [-15.09, 3.52, 29.26], [-16.81, 1.41, 29.11], [-15.94, 5.92, 28.54], [-14.2, 1.21, 28.24]], "relaxed_positions_A": [[-13.0, 2.9, 7.02], [-10.83, 3.38, 8.73], [-13.0, 4.47, 10.38], [-10.83, 0.95, 10.3], [-13.0, 6.87, 11.97], [-10.83, 5.7, 13.46], [-13.0, 2.25, 13.79], [-10.83, 3.45, 15.27], [-13.0, 4.65, 16.76], [-10.83, 1.2, 17.08], [-13.0, 0.0, 18.57], [-10.83, 5.7, 20.06], [-13.0, 2.25, 20.38], [-10.83, 3.48, 21.91], [-13.06, 4.95, 23.03], [-10.82, 1.53, 24.17], [-13.09, 6.86, 25.21], [-10.87, 5.03, 25.76], [-8.67, 2.9, 7.02], [-6.5, 3.38, 8.73], [-8.67, 4.47, 10.38], [-6.5, 0.95, 10.3], [-8.67, 6.87, 11.97], [-6.5, 5.7, 13.46], [-8.67, 2.25, 13.79], [-6.5, 3.45, 15.27], [-8.67, 4.65, 16.76], [-6.5, 1.2, 17.08], [-8.67, 0.0, 18.57], [-6.5, 5.7, 20.06], [-8.67, 2.25, 20.38], [-6.52, 3.42, 21.85], [-8.61, 4.98, 23.05], [-6.5, 1.54, 24.14], [-8.62, 6.81, 25.31], [-6.42, 5.14, 26.12], [-4.33, 2.9, 7.02], [-2.17, 3.38, 8.73], [-4.33, 4.47, 10.38], [-2.17, 0.95, 10.3], [-4.33, 6.87, 11.97], [-2.17, 5.7, 13.46], [-4.33, 2.25, 13.79], [-2.17, 3.45, 15.27], [-4.33, 4.65, 16.76], [-2.17, 1.2, 17.08], [-4.33, 0.0, 18.57], [-2.17, 5.7, 20.06], [-4.33, 2.25, 20.38], [-2.14, 3.48, 21.89], [-4.38, 4.93, 22.94], [-2.13, 1.54, 24.1], [-4.28, 6.77, 25.08], [-2.16, 4.99, 25.78], [-0.0, 2.9, 7.02], [-15.17, 3.38, 8.73], [-0.0, 4.47, 10.38], [-15.17, 0.95, 10.3], [-0.0, 6.87, 11.97], [-15.17, 5.7, 13.46], [0.0, 2.25, 13.79], [-15.17, 3.45, 15.27], [0.0, 4.65, 16.76], [-15.17, 1.2, 17.08], [0.0, 0.0, 18.57], [-15.17, 5.7, 20.06], [0.0, 2.25, 20.38], [-15.17, 3.43, 21.84], [-17.27, 4.99, 22.98], [-15.25, 1.53, 24.09], [-0.04, 6.76, 25.24], [-15.22, 5.12, 26.16], [-3.85, 3.21, 41.06], [-2.12, 5.28, 40.69], [-16.86, 4.93, 40.18], [-1.24, 2.88, 40.19], [-1.24, 6.35, 38.64], [-3.0, 4.22, 38.64], [-2.12, 1.84, 38.03], [-0.39, 3.9, 37.84], [-3.85, 3.22, 36.33], [-2.12, 5.29, 36.18], [-16.84, 4.94, 35.48], [-1.26, 2.87, 35.48], [-1.26, 6.32, 33.99], [-2.98, 4.25, 33.99], [-2.12, 1.83, 33.26], [-0.38, 3.92, 33.16], [-3.88, 3.24, 31.61], [-2.1, 5.29, 31.43], [-16.81, 4.94, 30.73], [-1.26, 2.89, 30.86], [-1.19, 6.32, 29.25], [-3.02, 4.25, 29.29], [-2.08, 1.82, 28.75], [-0.42, 3.84, 28.47], [-7.32, 5.97, 41.06], [-5.58, 1.14, 40.69], [-2.99, 0.79, 40.18], [-4.71, 5.63, 40.19], [-4.71, 2.22, 38.64], [-6.47, 0.08, 38.64], [-5.59, 4.6, 38.03], [-3.85, 6.66, 37.84], [-7.32, 5.98, 36.33], [-5.59, 1.15, 36.18], [-2.98, 0.8, 35.48], [-4.73, 5.63, 35.48], [-4.73, 2.18, 33.99], [-6.45, 0.11, 33.99], [-5.59, 4.6, 33.32], [-3.86, 6.65, 33.13], [-7.29, 5.95, 31.59], [-5.58, 1.15, 31.44], [-3.01, 0.77, 30.78], [-4.71, 5.65, 30.65], [-4.74, 2.22, 29.25], [-6.47, 0.12, 29.3], [-5.65, 4.62, 28.57], [-3.81, 6.74, 28.36], [-14.25, 4.59, 41.06], [-12.51, 6.66, 40.69], [-9.92, 6.31, 40.18], [-11.64, 4.26, 40.19], [-11.64, 0.84, 38.64], [-13.4, 5.6, 38.64], [-12.52, 3.22, 38.03], [-10.79, 5.28, 37.84], [-14.25, 4.6, 36.33], [-12.52, 6.66, 36.18], [-9.91, 6.32, 35.48], [-11.66, 4.25, 35.48], [-11.66, 0.81, 33.99], [-13.38, 5.63, 33.99], [-12.54, 3.2, 33.3], [-10.79, 5.29, 33.21], [-14.25, 4.6, 31.59], [-12.5, 6.67, 31.51], [-9.9, 6.31, 30.92], [-11.64, 4.28, 30.89], [-11.64, 0.81, 29.28], [-13.33, 5.69, 29.31], [-12.49, 3.25, 28.82], [-10.76, 5.3, 28.53], [-10.79, 1.83, 41.06], [-9.05, 3.9, 40.69], [-6.46, 3.55, 40.18], [-8.18, 1.5, 40.19], [-8.17, 4.97, 38.64], [-9.93, 2.84, 38.64], [-9.06, 0.46, 38.03], [-7.32, 2.53, 37.84], [-10.79, 1.84, 36.33], [-9.05, 3.91, 36.18], [-6.44, 3.56, 35.48], [-8.19, 1.49, 35.48], [-8.19, 4.94, 33.99], [-9.91, 2.87, 33.99], [-9.04, 0.48, 33.29], [-7.3, 2.54, 33.15], [-10.8, 1.84, 31.6], [-9.06, 3.91, 31.54], [-6.49, 3.53, 30.66], [-8.16, 1.54, 30.83], [-8.22, 4.88, 29.31], [-9.9, 2.87, 29.3], [-9.06, 0.43, 28.8], [-7.38, 2.42, 28.3], [-0.39, 0.45, 41.06], [-15.98, 2.52, 40.69], [-13.39, 2.17, 40.18], [-15.11, 0.12, 40.19], [-15.11, 3.59, 38.64], [-16.87, 1.46, 38.64], [-15.99, 5.97, 38.03], [-14.25, 1.15, 37.84], [-0.39, 0.46, 36.33], [-15.99, 2.53, 36.18], [-13.38, 2.18, 35.48], [-15.13, 0.11, 35.48], [-15.13, 3.56, 33.99], [-16.84, 1.49, 33.99], [-15.98, 5.97, 33.3], [-14.27, 1.14, 33.12], [-0.36, 0.45, 31.58], [-16.01, 2.51, 31.43], [-13.43, 2.1, 30.75], [-15.07, 0.15, 30.6], [-15.08, 3.5, 29.3], [-16.8, 1.42, 29.17], [-15.93, 5.91, 28.55], [-14.17, 1.22, 28.2]], "largest_force_eV_per_A": 0.021}, "run_times": ["structure search with the learned potential PET-MAD and D3 (192 atoms): 286 s on 16 vCPUs (AMD EPYC).", "r²SCAN+rVV10 potentials and edges of a bulk crystal in our DFT code (6 atoms): 4 s on 16 vCPUs (AMD EPYC).", "HSE06 band edges of a bulk crystal in our DFT code (6 atoms): 7 s on 16 vCPUs (AMD EPYC).", "r²SCAN+rVV10 relaxation of a slab in our DFT code, 3 runs (72 to 192 atoms): 31 to 706 s each on 16 vCPUs (AMD EPYC).", "r²SCAN+rVV10 single point of a slab in our DFT code (192 atoms): 518 s on 60 vCPUs (Intel Xeon).", "r²SCAN+rVV10 single point of a slab in our DFT code, 2 runs (72 to 120 atoms): 70 to 260 s each on 16 vCPUs (AMD EPYC)."]}